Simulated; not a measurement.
{"series": "Diffusion of Cl along the Σ19 (116)[1-10] symmetric tilt boundary of metals", "what_changes": "the host", "about": "These values are gathered from the members' own records, and the series may have further members that aren't given here. A pair of members is compared in the methods that have both. The methods disagree on it if two put it in opposite orders, each by more than any stated margin, and it's otherwise too close to tell if one is within that margin. Signs are counted likewise. A percentage is null where the mean size is within the margin. Agreement between methods doesn't show that they're right.", "quantities": [{"quantity": "activation energy in the easiest direction, in eV", "methods_and_checks": ["r²SCAN forms and saddles in the DFT code, from a learned potential's search, with the other methods as single points on those structures, scaled to their own lattices. They're at 0 K, with one defect in a small periodic cell. Each activation energy counts from the lowest state in its own cell, so a boundary that binds the mover can have a higher one than the crystal and still carry more. H, B, C, N and O were made to travel only as interstitials. This sort missed its lab check, of activation energies in metals. Differences between guests in one metal were off by 0.41 eV, or 148% of their measured size. Differences between metals' self-diffusion were off by 0.50 eV, or 54% of their measured size. Most guests' measurements are of the triple product, which includes segregation, and were compared with the route's top over the guest in the perfect crystal. The median of three of our higher-energy boundaries stood for a polycrystal. Each was taken in its easiest direction, though a real polycrystal needs the harder ones too."], "members": [{"member": "Mo (bcc)", "r²SCAN": 1.26, "PBEsol": 1.28, "RPBE": 1.18}, {"member": "W (bcc)", "note": "For Cl in place of W, with one W vacancy, at the boundary: in this narrow cell it can travel through its periodic image, by a closed row of displaced atoms or by leaving a part of itself behind, which is no lone defect's route. Such forms, and the hops whose proposed paths do so, were set aside. ", "r²SCAN": 1.3, "PBEsol": 1.25, "RPBE": 1.28}], "agreement": {"margin": 0.05, "all methods": {"on_each_member's_sign": {"agree": 2, "disagree": 0}, "on_each_pair's_order": {"agree": 0, "disagree": 0, "too_close_to_tell": 1}}, "PBEsol against r²SCAN": {"on_each_member's_sign": {"agree": 2, "disagree": 0}, "on_each_pair's_order": {"agree": 0, "disagree": 0, "too_close_to_tell": 1}, "mean_difference": -0.015, "mean_absolute_difference_as_percent_of_the_mean_size": 2.7, "mean_absolute_difference_in_changes_between_members_as_percent_of_their_mean_size": null}, "RPBE against r²SCAN": {"on_each_member's_sign": {"agree": 2, "disagree": 0}, "on_each_pair's_order": {"agree": 0, "disagree": 0, "too_close_to_tell": 1}, "mean_difference": -0.05, "mean_absolute_difference_as_percent_of_the_mean_size": 3.9, "mean_absolute_difference_in_changes_between_members_as_percent_of_their_mean_size": null}}}, {"quantity": "segregation energy of the lowest state, in eV (negative where it's bound)", "methods_and_checks": ["r²SCAN forms and saddles in the DFT code, from a learned potential's search, with the other methods as single points on those structures, scaled to their own lattices. They're at 0 K, with one defect in a small periodic cell. Each activation energy counts from the lowest state in its own cell, so a boundary that binds the mover can have a higher one than the crystal and still carry more. H, B, C, N and O were made to travel only as interstitials. This sort missed its lab check, of activation energies in metals. Differences between guests in one metal were off by 0.41 eV, or 148% of their measured size. Differences between metals' self-diffusion were off by 0.50 eV, or 54% of their measured size. Most guests' measurements are of the triple product, which includes segregation, and were compared with the route's top over the guest in the perfect crystal. The median of three of our higher-energy boundaries stood for a polycrystal. Each was taken in its easiest direction, though a real polycrystal needs the harder ones too."], "members": [{"member": "Mo (bcc)", "r²SCAN": -3.2, "PBEsol": -2.92, "RPBE": -2.78}, {"member": "W (bcc)", "note": "For Cl in place of W, with one W vacancy, at the boundary: in this narrow cell it can travel through its periodic image, by a closed row of displaced atoms or by leaving a part of itself behind, which is no lone defect's route. Such forms, and the hops whose proposed paths do so, were set aside. ", "r²SCAN": -3.82, "PBEsol": -3.49, "RPBE": -3.34}], "agreement": {"margin": 0.05, "all methods": {"on_each_member's_sign": {"agree": 2, "disagree": 0}, "on_each_pair's_order": {"agree": 1, "disagree": 0}}, "PBEsol against r²SCAN": {"on_each_member's_sign": {"agree": 2, "disagree": 0}, "on_each_pair's_order": {"agree": 1, "disagree": 0}, "mean_difference": 0.305, "mean_absolute_difference_as_percent_of_the_mean_size": 8.7, "mean_absolute_difference_in_changes_between_members_as_percent_of_their_mean_size": 8.1}, "RPBE against r²SCAN": {"on_each_member's_sign": {"agree": 2, "disagree": 0}, "on_each_pair's_order": {"agree": 1, "disagree": 0}, "mean_difference": 0.45, "mean_absolute_difference_as_percent_of_the_mean_size": 12.8, "mean_absolute_difference_in_changes_between_members_as_percent_of_their_mean_size": 9.7}}}, {"quantity": "activation energy in the easiest direction less the perfect crystal's, in eV", "methods_and_checks": ["r²SCAN forms and saddles in the DFT code, from a learned potential's search, with the other methods as single points on those structures, scaled to their own lattices. They're at 0 K, with one defect in a small periodic cell. Each activation energy counts from the lowest state in its own cell, so a boundary that binds the mover can have a higher one than the crystal and still carry more. H, B, C, N and O were made to travel only as interstitials. This sort missed its lab check, of activation energies in metals. Differences between guests in one metal were off by 0.41 eV, or 148% of their measured size. Differences between metals' self-diffusion were off by 0.50 eV, or 54% of their measured size. Most guests' measurements are of the triple product, which includes segregation, and were compared with the route's top over the guest in the perfect crystal. The median of three of our higher-energy boundaries stood for a polycrystal. Each was taken in its easiest direction, though a real polycrystal needs the harder ones too."], "members": [{"member": "Mo (bcc)", "r²SCAN": -1.81, "PBEsol": -1.88, "RPBE": -1.82}, {"member": "W (bcc)", "note": "For Cl in place of W, with one W vacancy, at the boundary: in this narrow cell it can travel through its periodic image, by a closed row of displaced atoms or by leaving a part of itself behind, which is no lone defect's route. Such forms, and the hops whose proposed paths do so, were set aside. ", "r²SCAN": -2.68, "PBEsol": -2.77, "RPBE": -2.6}], "agreement": {"margin": 0.05, "all methods": {"on_each_member's_sign": {"agree": 2, "disagree": 0}, "on_each_pair's_order": {"agree": 1, "disagree": 0}}, "PBEsol against r²SCAN": {"on_each_member's_sign": {"agree": 2, "disagree": 0}, "on_each_pair's_order": {"agree": 1, "disagree": 0}, "mean_difference": -0.08, "mean_absolute_difference_as_percent_of_the_mean_size": 3.6, "mean_absolute_difference_in_changes_between_members_as_percent_of_their_mean_size": 2.3}, "RPBE against r²SCAN": {"on_each_member's_sign": {"agree": 2, "disagree": 0}, "on_each_pair's_order": {"agree": 1, "disagree": 0}, "mean_difference": 0.035, "mean_absolute_difference_as_percent_of_the_mean_size": 2.0, "mean_absolute_difference_in_changes_between_members_as_percent_of_their_mean_size": 10.3}}}, {"quantity": "activation energy of that mover's dilute flux in the easiest direction less the perfect crystal's, in eV (with the segregation energy counted)", "methods_and_checks": ["r²SCAN forms and saddles in the DFT code, from a learned potential's search, with the other methods as single points on those structures, scaled to their own lattices. They're at 0 K, with one defect in a small periodic cell. Each activation energy counts from the lowest state in its own cell, so a boundary that binds the mover can have a higher one than the crystal and still carry more. H, B, C, N and O were made to travel only as interstitials. This sort missed its lab check, of activation energies in metals. Differences between guests in one metal were off by 0.41 eV, or 148% of their measured size. Differences between metals' self-diffusion were off by 0.50 eV, or 54% of their measured size. Most guests' measurements are of the triple product, which includes segregation, and were compared with the route's top over the guest in the perfect crystal. The median of three of our higher-energy boundaries stood for a polycrystal. Each was taken in its easiest direction, though a real polycrystal needs the harder ones too."], "members": [{"member": "Mo (bcc)", "r²SCAN": -5.01, "PBEsol": -4.8, "RPBE": -4.6}, {"member": "W (bcc)", "note": "For Cl in place of W, with one W vacancy, at the boundary: in this narrow cell it can travel through its periodic image, by a closed row of displaced atoms or by leaving a part of itself behind, which is no lone defect's route. Such forms, and the hops whose proposed paths do so, were set aside. ", "r²SCAN": -6.5, "PBEsol": -6.26, "RPBE": -5.94}], "agreement": {"margin": 0.05, "all methods": {"on_each_member's_sign": {"agree": 2, "disagree": 0}, "on_each_pair's_order": {"agree": 1, "disagree": 0}}, "PBEsol against r²SCAN": {"on_each_member's_sign": {"agree": 2, "disagree": 0}, "on_each_pair's_order": {"agree": 1, "disagree": 0}, "mean_difference": 0.225, "mean_absolute_difference_as_percent_of_the_mean_size": 3.9, "mean_absolute_difference_in_changes_between_members_as_percent_of_their_mean_size": 2.0}, "RPBE against r²SCAN": {"on_each_member's_sign": {"agree": 2, "disagree": 0}, "on_each_pair's_order": {"agree": 1, "disagree": 0}, "mean_difference": 0.485, "mean_absolute_difference_as_percent_of_the_mean_size": 8.4, "mean_absolute_difference_in_changes_between_members_as_percent_of_their_mean_size": 10.1}}}]}